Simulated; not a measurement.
{"series": "Wet etching by HF with H₃O⁺, with 3 further water molecules: Si–OH, with OH or F on the centre", "what_changes": "the number of F groups on the centre", "about": "These values are gathered from the members' own records, and the series may have further members that aren't given here. A pair of members is compared in the methods that have both. The methods disagree on it if two put it in opposite orders, each by more than any stated margin, and it's otherwise too close to tell if one is within that margin. Signs are counted likewise. A percentage is null where the mean size is within the margin. Agreement between methods doesn't show that they're right.", "quantities": [{"quantity": "the free-energy barrier at 25 °C, in kJ/mol, as the largest rise from the separate reactants, their complex or an intermediate", "methods_and_checks": ["Each cluster is a free molecule, whose name gives the bond that breaks after a dash, or as atoms 1 and 2 of its SMILES, and one step's rate isn't a film's etch rate. The functionals' values are def2-TZVPD single points by PySCF 2.15.1, in SMD water unless another continuum is named, on B3LYP-D4's structures, which a learned potential proposed, and with B3LYP-D4's vibrations. Any CCSD(T) is Psi4 1.11's DLPNO, with MP2's correction to the basis limit and ωB97M-V's solvation. The separate reactants are the cluster alone, and the etchant with its waters, each at 1 mol/L but for water, which is pure. Every method's barrier is along the path whose top is the lowest found by ωB97M-V, though it may start from a minimum beside that path, and every method's highest free energy is on that same path, which needn't be the lowest by the other methods. These calculations missed their check against measurements. ωB97M-V's barriers are 13 kJ/mol (17%) off on average for molecules in water, and order 49 of 53 clearly different pairs rightly, but its differences are about as far off as the measured ones are large. Against films' etch rates it's 27 kJ/mol (30%) off for Si, Ge and their compounds, and 44 (54%) too low for metals' oxides. It orders only 24 of 35 clear pairs of films rightly, and wrongly makes nitride faster than silica in dilute HF, and Ge slower than Si in H₂O₂.", "The etchant's parts start together, and the cost of bringing them together from a dilute bath is left out."], "members": [{"member": "Si(OH)₃–OH", "note": "Associative. Its zero leaves out the coming together of HF and H₃O⁺ from a dilute bath, whose free energy is +21 kJ/mol by ωB97M-V at 1 mol/L, from three waters round each.", "ωB97M-V": 59.3, "PBE0-D3(BJ)": 61.9, "r²SCAN-D4": 53.4, "LC-ωPBE-D3(BJ)": 63.6, "CCSD(T)": 67.3, "ωB97M-V in C-PCM": 66.6}, {"member": "Si(OH)₂F–OH", "note": "Associative. Its zero leaves out the coming together of HF and H₃O⁺ from a dilute bath, whose free energy is +21 kJ/mol by ωB97M-V at 1 mol/L, from three waters round each.", "ωB97M-V": 46.1, "PBE0-D3(BJ)": 48.9, "r²SCAN-D4": 43.7, "LC-ωPBE-D3(BJ)": 51.4, "CCSD(T)": 52.1, "ωB97M-V in C-PCM": 54.8}, {"member": "Si(OH)F₂–OH", "note": "Associative. Its zero leaves out the coming together of HF and H₃O⁺ from a dilute bath, whose free energy is +21 kJ/mol by ωB97M-V at 1 mol/L, from three waters round each.", "ωB97M-V": 44.8, "PBE0-D3(BJ)": 48.0, "r²SCAN-D4": 43.0, "LC-ωPBE-D3(BJ)": 50.3, "CCSD(T)": 51.1, "ωB97M-V in C-PCM": 54.2}], "agreement": {"margin": 4.0, "all methods": {"on_each_member's_sign": {"agree": 3, "disagree": 0}, "on_each_pair's_order": {"agree": 2, "disagree": 0, "too_close_to_tell": 1}}, "PBE0-D3(BJ) against ωB97M-V": {"on_each_member's_sign": {"agree": 3, "disagree": 0}, "on_each_pair's_order": {"agree": 2, "disagree": 0, "too_close_to_tell": 1}, "mean_difference": 2.87, "mean_absolute_difference_as_percent_of_the_mean_size": 5.7, "mean_absolute_difference_in_changes_between_members_as_percent_of_their_mean_size": 4.1}, "r²SCAN-D4 against ωB97M-V": {"on_each_member's_sign": {"agree": 3, "disagree": 0}, "on_each_pair's_order": {"agree": 2, "disagree": 0, "too_close_to_tell": 1}, "mean_difference": -3.37, "mean_absolute_difference_as_percent_of_the_mean_size": 6.7, "mean_absolute_difference_in_changes_between_members_as_percent_of_their_mean_size": 28.3}, "LC-ωPBE-D3(BJ) against ωB97M-V": {"on_each_member's_sign": {"agree": 3, "disagree": 0}, "on_each_pair's_order": {"agree": 2, "disagree": 0, "too_close_to_tell": 1}, "mean_difference": 5.03, "mean_absolute_difference_as_percent_of_the_mean_size": 10.1, "mean_absolute_difference_in_changes_between_members_as_percent_of_their_mean_size": 8.3}, "CCSD(T) against ωB97M-V": {"on_each_member's_sign": {"agree": 3, "disagree": 0}, "on_each_pair's_order": {"agree": 2, "disagree": 0, "too_close_to_tell": 1}, "mean_difference": 6.77, "mean_absolute_difference_as_percent_of_the_mean_size": 13.5, "mean_absolute_difference_in_changes_between_members_as_percent_of_their_mean_size": 13.8}, "ωB97M-V in C-PCM against ωB97M-V": {"on_each_member's_sign": {"agree": 3, "disagree": 0}, "on_each_pair's_order": {"agree": 2, "disagree": 0, "too_close_to_tell": 1}, "mean_difference": 8.47, "mean_absolute_difference_as_percent_of_the_mean_size": 16.9, "mean_absolute_difference_in_changes_between_members_as_percent_of_their_mean_size": 14.5}}}, {"quantity": "the path's highest free energy above the separate reactants at 25 °C, in kJ/mol", "methods_and_checks": ["Each cluster is a free molecule, whose name gives the bond that breaks after a dash, or as atoms 1 and 2 of its SMILES, and one step's rate isn't a film's etch rate. The functionals' values are def2-TZVPD single points by PySCF 2.15.1, in SMD water unless another continuum is named, on B3LYP-D4's structures, which a learned potential proposed, and with B3LYP-D4's vibrations. Any CCSD(T) is Psi4 1.11's DLPNO, with MP2's correction to the basis limit and ωB97M-V's solvation. The separate reactants are the cluster alone, and the etchant with its waters, each at 1 mol/L but for water, which is pure. Every method's barrier is along the path whose top is the lowest found by ωB97M-V, though it may start from a minimum beside that path, and every method's highest free energy is on that same path, which needn't be the lowest by the other methods. These calculations missed their check against measurements. ωB97M-V's barriers are 13 kJ/mol (17%) off on average for molecules in water, and order 49 of 53 clearly different pairs rightly, but its differences are about as far off as the measured ones are large. Against films' etch rates it's 27 kJ/mol (30%) off for Si, Ge and their compounds, and 44 (54%) too low for metals' oxides. It orders only 24 of 35 clear pairs of films rightly, and wrongly makes nitride faster than silica in dilute HF, and Ge slower than Si in H₂O₂.", "The etchant's parts start together, and the cost of bringing them together from a dilute bath is left out."], "members": [{"member": "Si(OH)₃–OH", "ωB97M-V": 59.3, "PBE0-D3(BJ)": 61.9, "r²SCAN-D4": 53.4, "LC-ωPBE-D3(BJ)": 63.6, "CCSD(T)": 67.3, "ωB97M-V in C-PCM": 66.6}, {"member": "Si(OH)₂F–OH", "ωB97M-V": 46.1, "PBE0-D3(BJ)": 48.9, "r²SCAN-D4": 43.7, "LC-ωPBE-D3(BJ)": 51.4, "CCSD(T)": 52.1, "ωB97M-V in C-PCM": 54.8}, {"member": "Si(OH)F₂–OH", "ωB97M-V": 44.8, "PBE0-D3(BJ)": 48.0, "r²SCAN-D4": 43.0, "LC-ωPBE-D3(BJ)": 50.3, "CCSD(T)": 51.1, "ωB97M-V in C-PCM": 54.2}], "agreement": {"margin": 4.0, "all methods": {"on_each_member's_sign": {"agree": 3, "disagree": 0}, "on_each_pair's_order": {"agree": 2, "disagree": 0, "too_close_to_tell": 1}}, "PBE0-D3(BJ) against ωB97M-V": {"on_each_member's_sign": {"agree": 3, "disagree": 0}, "on_each_pair's_order": {"agree": 2, "disagree": 0, "too_close_to_tell": 1}, "mean_difference": 2.87, "mean_absolute_difference_as_percent_of_the_mean_size": 5.7, "mean_absolute_difference_in_changes_between_members_as_percent_of_their_mean_size": 4.1}, "r²SCAN-D4 against ωB97M-V": {"on_each_member's_sign": {"agree": 3, "disagree": 0}, "on_each_pair's_order": {"agree": 2, "disagree": 0, "too_close_to_tell": 1}, "mean_difference": -3.37, "mean_absolute_difference_as_percent_of_the_mean_size": 6.7, "mean_absolute_difference_in_changes_between_members_as_percent_of_their_mean_size": 28.3}, "LC-ωPBE-D3(BJ) against ωB97M-V": {"on_each_member's_sign": {"agree": 3, "disagree": 0}, "on_each_pair's_order": {"agree": 2, "disagree": 0, "too_close_to_tell": 1}, "mean_difference": 5.03, "mean_absolute_difference_as_percent_of_the_mean_size": 10.1, "mean_absolute_difference_in_changes_between_members_as_percent_of_their_mean_size": 8.3}, "CCSD(T) against ωB97M-V": {"on_each_member's_sign": {"agree": 3, "disagree": 0}, "on_each_pair's_order": {"agree": 2, "disagree": 0, "too_close_to_tell": 1}, "mean_difference": 6.77, "mean_absolute_difference_as_percent_of_the_mean_size": 13.5, "mean_absolute_difference_in_changes_between_members_as_percent_of_their_mean_size": 13.8}, "ωB97M-V in C-PCM against ωB97M-V": {"on_each_member's_sign": {"agree": 3, "disagree": 0}, "on_each_pair's_order": {"agree": 2, "disagree": 0, "too_close_to_tell": 1}, "mean_difference": 8.47, "mean_absolute_difference_as_percent_of_the_mean_size": 16.9, "mean_absolute_difference_in_changes_between_members_as_percent_of_their_mean_size": 14.5}}}]}